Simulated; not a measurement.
{"property": "nucleation of a metal on a surface: a small cluster, flat against heaped", "metal": "Mg", "atoms": 6, "substrate": "Ru(0001)", "series": ["Mg clusters on Ru(0001), by the number of atoms", "Clusters of 6 atoms on Ru(0001), by the metal", "Clusters of 6 Mg atoms, by the substrate"], "slab": "The slab was cut from the bulk crystal, and its lowest 32 atoms are held. Its cell has 64 atoms.", "method": "Plane-wave PAW DFT, with a dipole correction, a 3×3 k-mesh and 0.15 eV of Gaussian smearing, from which the energies are extrapolated to none. r²SCAN+rVV10 (cutoff 450 eV) chose the structures. RPBE (420 eV) and PBEsol (420 eV) relaxed those again wherever they give a value, with no wider search. Each of these has its own lattice constant, with r²SCAN+rVV10's c/a. In the DFT code each final energy had a search for lower electronic states with collinear spins, which doesn't try every magnetic order. There is no spin–orbit, zero-point or thermal term, and no vibrations were calculated. The free atom is in each method's lowest state, which needn't be the real atom's.", "search": "The learned potentials PET-MAD-S v1.6.0 and PET-OMat-S v1.0.0 (with D3) relaxed 200 random, grown and altered starts, and any that split or came within 4.3 Å of its periodic image was dropped. r²SCAN+rVV10 at 450 eV on a 2×2 k-mesh shifted off Γ began to relax 12 of their low structures, and went on with 7, of which 4 had the full settings. A potential also chose some of the relaxations' steps, but every structure here ends on DFT's own forces (at most 0.06 eV/Å, or 0.08 in the other relaxed methods).", "definitions": "A cluster is heaped if an atom sits on top of others, or stands over 1.2 Å above one and clearly further from the slab, so an upright one counts. Any other is called flat, and can be tilted, puckered or even three-dimensional. Either may be a saddle. One under which a bond of the slab has parted counts apart, as reacted. Reactions, alloying and defects weren't searched for. But for their difference, the energies are of the lower of flat and heaped, and a positive binding is a gain.", "known_errors": "This method missed our own marks against measurements. In r²SCAN+rVV10, dimers' binding on metals had a median error of 47% (0.09 eV; always guessing the measured median gives 34%), too strong in 6 of 14, with the right sign in 10 of 11 changes over 0.1 eV. Lone atoms' binding, nearly all on metals, had a median error of 26% (0.53 eV; always guessing the measured median gives 15%), too strong in 21 of 26, with the right sign in 48 of 62 changes over 0.1 eV. Whether the flat cluster of six is the lower gave the observed wetting in 50 of 59 pairs, and wrongly said 'wets' in 9 and 'does not wet' in 0, while guessing that metals alone are wetted gets 50. No nitride, silica or passivated face was among these. A search of twice the effort from another seed, on 25 random pairs of this sort, ended over 0.1 eV lower for 8 of 129 structures and as much higher for 1 (by at most 1.2 eV, or 11% of that one's binding against free atoms). It found 6 forms that the first hadn't, and missed 3. With a denser mesh (and a metal one layer thicker) or a wider sheet, the binding per atom of 12 clusters of four against free atoms moved by at most 0.09 eV (2%). Heaped less flat moved by at most 0.11 eV (10% of its mean size), but for one case whose new search missed the lowest heap, by 2.0 eV.", "doubts": ["Some of these results are doubtful; see the notes after them."], "energies_eV": {"heaped less flat, for the whole cluster (positive if flat is lower)": {"r²SCAN+rVV10": 1.16, "RPBE": 0.89, "PBEsol": 1.09}, "binding per atom, against lone adatoms": {"r²SCAN+rVV10": -0.12, "RPBE": -0.06, "PBEsol": -0.13}, "binding of the last atom, against a lone adatom": {"r²SCAN+rVV10": -0.14, "RPBE": -0.05, "PBEsol": -0.14}, "energy per atom over the bulk metal": {"r²SCAN+rVV10": -0.76, "RPBE": -0.58, "PBEsol": -0.75}, "binding per atom, against free atoms": {"r²SCAN+rVV10": 2.58, "RPBE": 1.91, "PBEsol": 2.47}, "binding against two clusters, of 4 and 2 atoms": {"r²SCAN+rVV10": -0.16, "RPBE": -0.04, "PBEsol": -0.17}, "binding against two clusters, of 3 and 3 atoms": {"r²SCAN+rVV10": -0.18, "RPBE": -0.07, "PBEsol": -0.18}}, "agreement_on_the_sign": {"heaped less flat, for the whole cluster (positive if flat is lower)": "all 3 methods agree", "binding per atom, against lone adatoms": "all 3 methods agree"}, "structures_in_r²SCAN+rVV10": {"surface_cell_ang": [[10.79, 0.0], [5.39, 9.34]], "flat": {"shape": "planar", "raised_atoms": 0, "distances_between_neighbours_ang": [3.04, 3.04, 3.04, 3.04, 3.04, 3.05, 3.13, 3.13, 3.13], "each_atom's_nearest_in_the_slab_ang": ["Ru 2.70, Ru 2.70, Ru 2.89", "Ru 2.70, Ru 2.70, Ru 2.89", "Ru 2.56, Ru 2.81, Ru 2.81", "Ru 2.70, Ru 2.70, Ru 2.90", "Ru 2.56, Ru 2.81, Ru 2.81", "Ru 2.56, Ru 2.81, Ru 2.81"], "heights_over_the_clean_slab's_highest_atom_but_H_ang": [2.29, 2.29, 2.19, 2.29, 2.19, 2.19], "largest_move_of_a_slab_atom_but_H_ang": 0.08, "bader_charge_e": 6.56, "atoms'_Hirshfeld_moments_muB": [0.0, 0.0, 0.0, 0.0, 0.0, 0.0], "moment_of_the_cell_muB": 0.0, "work_function_eV": 3.55, "binding_within_the_cluster_lifted_off_and_frozen_eV": 2.02, "binding_of_that_frozen_cluster_to_the_slab_eV": 13.47, "distance_to_its_periodic_image_ang": 4.7, "atoms_from_its_middle_ang": ["Mg -1.57 -0.90 0.05", "Mg 0.00 1.81 0.05", "Mg -3.04 1.76 -0.05", "Mg 1.56 -0.91 0.05", "Mg 0.00 -3.51 -0.05", "Mg 3.04 1.75 -0.05"], "nearest_slab_atoms_ang": ["Ru 4.09 2.36 -2.31", "Ru 0.00 -4.72 -2.31", "Ru -4.09 2.36 -2.31", "Ru -2.73 -0.01 -2.21", "Ru 1.37 -2.36 -2.21", "Ru 1.36 2.37 -2.21", "Ru -1.37 -2.36 -2.21", "Ru 2.73 -0.01 -2.21", "Ru -1.36 2.37 -2.21", "Ru 0.00 0.00 -2.21"]}, "heaped": {"shape": "three-dimensional", "raised_atoms": 1, "distances_between_neighbours_ang": [2.95, 2.95, 3.02, 3.02, 3.13, 3.19, 3.19, 3.22, 3.22, 3.67], "each_atom's_nearest_in_the_slab_ang": ["Ru 2.61, Ru 2.72, Ru 2.98", "Ru 2.64, Ru 2.78, Ru 2.83", "Ru 2.61, Ru 2.72, Ru 2.98", "Ru 2.64, Ru 2.78, Ru 2.83", "Ru 2.68, Ru 2.68, Ru 2.76", "Ru 4.29"], "heights_over_the_clean_slab's_highest_atom_but_H_ang": [2.25, 2.25, 2.25, 2.25, 2.19, 4.09], "largest_move_of_a_slab_atom_but_H_ang": 0.07, "bader_charge_e": 5.0, "atoms'_Hirshfeld_moments_muB": [0.0, 0.0, 0.0, 0.0, 0.0, 0.0], "moment_of_the_cell_muB": 0.0, "work_function_eV": 3.47, "binding_within_the_cluster_lifted_off_and_frozen_eV": 2.39, "binding_of_that_frozen_cluster_to_the_slab_eV": 11.93, "distance_to_its_periodic_image_ang": 5.2, "atoms_from_its_middle_ang": ["Mg -0.17 2.02 -0.30", "Mg -1.24 -2.53 -0.30", "Mg 1.67 -1.16 -0.30", "Mg -2.81 0.19 -0.30", "Mg 3.01 1.74 -0.36", "Mg -0.46 -0.26 1.54"], "nearest_slab_atoms_ang": ["Ru 2.93 -1.48 -2.57", "Ru 0.18 3.28 -2.57", "Ru -1.19 -3.85 -2.58", "Ru -3.93 0.89 -2.58", "Ru 4.25 0.84 -2.55", "Ru 2.85 3.26 -2.55", "Ru -1.21 0.87 -2.52", "Ru 0.14 -1.48 -2.52", "Ru 1.49 0.86 -2.49", "Ru -2.55 -1.47 -2.51"]}}, "lone_adatom": {"binding_against_the_free_atom_eV": {"r²SCAN+rVV10": 2.7, "RPBE": 1.97, "PBEsol": 2.6}, "in_r²SCAN+rVV10": {"each_atom's_nearest_in_the_slab_ang": ["Ru 2.67, Ru 2.67, Ru 2.67"], "heights_over_the_clean_slab's_highest_atom_but_H_ang": [2.12], "largest_move_of_a_slab_atom_but_H_ang": 0.06, "bader_charge_e": 1.23, "atoms'_Hirshfeld_moments_muB": [0.0], "moment_of_the_cell_muB": 0.0, "work_function_eV": 4.25}}, "free_atom's_unpaired_electrons": {"r²SCAN+rVV10": 0.0, "RPBE": 0.0, "PBEsol": 0.0}, "bulk_metal_cohesive_energy_eV": {"r²SCAN+rVV10": 1.82, "RPBE": 1.33, "PBEsol": 1.72}, "clean_slab_in_r²SCAN+rVV10": {"work_function_eV": 5.15}, "other_runs": "Those of the lone adatom, the clean slab and the other references are in this pair's record of two atoms, and each smaller cluster's in its own.", "notes_on_the_results": {"doubts": ["The program questioned the state or energy of the lone adatom in r²SCAN+rVV10 (unconfirmed_nonmagnetic_state), the flat cluster of 5 in r²SCAN+rVV10 (unconfirmed_nonmagnetic_state), the heaped cluster of 5 in r²SCAN+rVV10 (unconfirmed_nonmagnetic_state), the flat cluster in r²SCAN+rVV10 (unconfirmed_nonmagnetic_state) and the heaped cluster in r²SCAN+rVV10 (unconfirmed_nonmagnetic_state)."]}, "run_times": ["search for a cluster's structures on the learned potential PET-MAD-S v1.6.0 (70 atoms): 525 s on 8 vCPUs (AMD EPYC).", "search for a cluster's structures on the learned potential PET-OMat-S v1.0.0 (70 atoms): 239 s on 8 vCPUs (Intel Xeon).", "r²SCAN+rVV10 points of a first look at a cluster (first steps chosen on PET-MAD-S v1.6.0, corrected to them), in the DFT code, 4 runs (70 atoms): 69 to 80 s each on 8 vCPUs (AMD EPYC).", "r²SCAN+rVV10 points of a first look at a cluster (first steps chosen on PET-OMat-S v1.0.0, corrected to them), in the DFT code, 8 runs (70 atoms): 61 to 91 s each on 8 vCPUs (AMD EPYC).", "r²SCAN+rVV10 points that relax a cluster (first steps chosen on PET-OMat-S v1.0.0, corrected to them), in the DFT code, 3 runs (70 atoms): 41 to 89 s each on 8 vCPUs (AMD EPYC).", "r²SCAN+rVV10 points that relax a cluster, with the search for lower states (first steps chosen on PET-MAD-S v1.6.0, corrected to them), in the DFT code, 2 runs (70 atoms): 1,099 to 1,213 s each on 16 vCPUs (AMD EPYC).", "r²SCAN+rVV10 points that relax a cluster, with the search for lower states (first steps chosen on PET-OMat-S v1.0.0, corrected to them), in the DFT code, 2 runs (70 atoms): 1,059 to 1,065 s each on 16 vCPUs (AMD EPYC).", "RPBE points that relax a cluster, with the search for lower states (first steps chosen on PET-MAD-S v1.6.0, corrected to them), in the DFT code (70 atoms): 208 s on 16 vCPUs (AMD EPYC).", "PBEsol points that relax a cluster, with the search for lower states (first steps chosen on PET-MAD-S v1.6.0, corrected to them), in the DFT code (70 atoms): 199 s on 16 vCPUs (AMD EPYC).", "r²SCAN+rVV10 single points of a cluster lifted off its slab, with the search for lower states, in the DFT code, 2 runs (6 atoms): 109 to 139 s each on 8 vCPUs (AMD EPYC).", "RPBE points that relax a cluster, with the search for lower states (first steps chosen on PET-OMat-S v1.0.0, corrected to them), in the DFT code (70 atoms): 274 s on 16 vCPUs (AMD EPYC).", "PBEsol points that relax a cluster, with the search for lower states (first steps chosen on PET-OMat-S v1.0.0, corrected to them), in the DFT code (70 atoms): 182 s on 16 vCPUs (AMD EPYC)."]}